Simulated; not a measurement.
{"formula": "BaAl2Sn2", "space_group": "Pnma", "property": "orbital make-up of the electronic states", "method": {"name": "r²SCAN, with Löwdin's projections of the states", "program": "our DFT code", "known_error": "In our tests on 61 crystals, our DFT code and VASP agreed within 0.05 eV on a centre and 1 point on a share nine times in ten, but another choice of orbitals often changes a share by 10 to 60% of itself, and typically moves a centre by 0.1 eV, or by 0.3 for an early metal's d and 0.7 for a metal's p."}, "notes": ["Our DFT code projects the states on free atoms' orbitals, made orthogonal by Löwdin's method, and our own script averages over energy, so counts and shares are approximate.", "A shell's centre is the mean energy of the middle 80% of its filled states, over all its element's atoms, and its marks are the means around their 10% and 90% points. Its count includes its share of the bonds, so a formally empty shell has one too.", "Energies are from the Fermi level, and states are counted down to −17 eV. A shell may have gaps between its marks, so its centre is a mean and needn't be a level. Weight in a distant band can pull a mark far out, and the centre too.", "Densities of states are of both spins, and are converged to about 5%, except beside narrow peaks and in dips. Those at the Fermi level are averaged over about 0.1 eV, so beside a steep edge they take in its tail.", "The rest of the states lies in shells that aren't named, such as most elements' outer s, or in no orbital, as between the atoms. Most metals' empty p shells aren't projected on, so their neighbours' counts and shares take in part of that weight.", "The empty d shell of Ba is projected on for the shares, and not for the counts.", "The d shell of Ba is wide enough to take in part of the neighbours' states, so its weight at the Fermi level can be too high.", "These states are calculated without spin–orbit coupling, which would split Ba 5p and Sn 5p."], "caution": "The crystal's structure or ground state is in some doubt; see the notes after the results.", "values": {"filled_shells": {"Ba 5p": {"electrons_per_atom": 6.0, "centre_eV": -14.55, "lower_mark_eV": -14.6, "upper_mark_eV": -14.3}, "Al 3p": {"electrons_per_atom": 2.1, "centre_eV": -3.7, "lower_mark_eV": -8.6, "upper_mark_eV": -1.2}, "Sn 5s": {"electrons_per_atom": 1.3, "centre_eV": -7.89, "lower_mark_eV": -9.6, "upper_mark_eV": -3.7}, "Sn 5p": {"electrons_per_atom": 3.2, "centre_eV": -2.79, "lower_mark_eV": -6.1, "upper_mark_eV": -0.9}}, "states_at_the_fermi_level_per_eV_per_atom": 0.14, "mean_states_per_eV_per_atom_in_ranges_from_the_fermi_level": {"−1.5 to 0 eV": 0.34, "−0.3 to 0 eV": 0.12, "0 to 0.3 eV": 0.12, "0 to 1.5 eV": 0.48}, "shares_at_the_fermi_level_percent": {"Sn 5p": 44, "Al 3p": 19, "Ba 5d": 15, "Sn 5s": 5, "the rest": 17}, "states_at_the_fermi_level_per_eV_per_atom_of_its_element": {"Ba 5d": 0.11, "Al 3p": 0.067, "Sn 5s": 0.017, "Sn 5p": 0.16}}, "structure": {"cell": {"a": 10.734, "b": 4.608, "c": 11.762}, "sites": [["Ba", "4c", 0.2456, 0.25, 0.1762], ["Al", "4c", 0.0445, 0.25, 0.8758], ["Al", "4c", 0.101, 0.25, 0.454], ["Sn", "4c", 0.3568, 0.25, 0.4601], ["Sn", "4c", 0.471, 0.25, 0.8438]], "relaxed_in": "r²SCAN", "starting_structure": "a guess, made by putting other elements into another crystal's structure, and relaxing or resizing it with learned potentials"}, "ground_state": {"method": "r²SCAN", "program": "our DFT code", "energy_above_hull_meV_per_atom": 33, "magnetic_order": "none"}, "notes_on_the_results": {"notes": ["Within 1.5 eV of the Fermi level the density of states, per eV and atom and averaged over about 0.1 eV, is highest (0.78) at +0.75 eV. Within 1.5 eV of the Fermi level it is lowest (0.11) at −0.15 eV.", "The remaining notes are on the crystal's structure and ground state.", "Learned potentials relaxed some other structures of this formula and put them higher, and DFT didn't calculate them, so one may still be lower."]}, "run_times": {"this_property": ["Our DFT code, r²SCAN single point with density of states, 2 runs (20 atoms, 96 k-points, 504-point k-mesh for the density of states): 1.7 to 2.4 min each on 16 vCPUs (Intel Xeon).", "Of these, the runs added for the analysis of the shells (methods run: r²SCAN) used 38 vCPU-minutes.", "Of these, the runs added for the analysis of the Fermi level (methods run: r²SCAN) used 27 vCPU-minutes.", "A calculation may also rest on runs that weren't added for it."]}}